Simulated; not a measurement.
{"reaction": "TiI4 + PH3 → Ti(PH2)I3 + HI", "what": "Protolysis in the gas: the PH2 of PH3 takes the place of I on Ti, and that leaves with its H.", "about": "One reaction of two uncharged molecules in the gas. The first is a precursor for atomic layer or chemical vapour deposition, a fragment of one or the product of its earlier exchanges, and the other a co-reactant, etchant, by-product or radical that it may meet. Such reactions run where doses overlap, and are only analogues of those on a surface. The reaction was listed by rule, so the same pair may react faster in another way, and its molecules may never have been made. Each is taken as a monomer, though some, such as BH3 and many of Al's, dimerise. Formulas show which atoms are joined, and no multiple bonds.", "method": {"program": "PySCF 2.15.1, in Gaussian basis sets with density fitting. Elements beyond Kr have scalar-relativistic core potentials, and lighter ones no relativity.", "search": "The learned potential OrbMol-v2 searched each molecule's shapes, conformers and spins. It sought the path from random guesses with the bonds half made, and by drawing the free molecules together, and followed each saddle down on both sides. Isomers of one complex are taken to interconvert freely.", "structures": "The lowest few forms of each molecule and the lowest path's saddles were relaxed in ωB97X-D3(BJ), in def2-TZVP with def2-SVP on C and H. So were that path's intermediates, and the reactants' complex and the deepest one where the potential binds them by over 34 kJ/mol, in one whole spin. That functional also gave the harmonic vibrations (by finite differences), the dipoles, the Mayer bond orders and the Hirshfeld charges, whose free atoms are spherical, spin-restricted Hartree–Fock ones.", "energies": "Single points on those structures in def2-TZVPD, with no counterpoise correction. ωB97M-V is the main method, and each molecule has the spin that is lowest in it. Open shells are unrestricted, and so is a singlet saddle, pair's complex or molecule with a partly filled d shell, where ωB97X-D3(BJ) finds that lower. Those states were tested for stability only in that functional, from which the others start. The d⁰ molecules of Cr, Ru and Os were tested too, unless a doubt says otherwise, but are taken as open shells only where all four functionals prefer that by 8 kJ/mol or more, since exact exchange favours it. Other singlet molecules are restricted and untested. r²SCAN has no exact exchange, and usually puts barriers too low. Spin–orbit coupling is left out, but for the levels of free O, OH and halogen atoms, which are from separate first-order PBE0 runs in our DFT code.", "CCSD(T)": "On restricted Hartree–Fock orbitals with a frozen core, in def2-TZVPP, plus MP2's change on going to def2-QZVPP. It isn't extrapolated to a complete basis. Transition metals' outer s and p shells, and the d shells of Ga to Br and In to I, are correlated in these valence bases with no counterpoise correction, which overbinds their saddles and complexes (by up to 26 kJ/mol, or 39%, in a few tests in MP2).", "thermal_terms": "Ideal gases at 1 bar, of rigid rotors with unscaled harmonic vibrations, each in one conformer. The entropy of modes under about 100 cm⁻¹ is damped by Grimme's formula. All the methods share these terms.", "rates": "Transition-state theory from the free reactants over each saddle, with Eckart's tunnelling. That is in series with their meeting, as hard spheres 5 Å across, and with the products' parting, by detailed balance with such a meeting (or for a single product, with its falling apart at kT/h). They're forward rates, in the limit of high pressure, with any complex in a steady state. An error of 10 kJ/mol changes one eightfold at 300 °C. The shared entropies' error can be tenfold too, and isn't in the spread."}, "known_errors": ["Against measurements on small molecules, ωB97M-V missed three of our five marks. Its reaction enthalpies are off by 7 kJ/mol on average (8%) in 27 cases with no transition metal, which passed, and by 20 (24%) in 14 with one, which missed. Its 16 rates of abstraction are off threefold on average, which passed. Its 12 other rates are off twentyfold, and their changes between like cases by 106%, which missed. The worst are its only two of transition metals: Ti(NMe2)4 with NH3 is ten million times too slow, for no known reason, and Fe(CO)4 with H2, which changes spin, 20,000 times too fast. Its 20 activation energies are off by 7 kJ/mol (42%), which missed. In that order CCSD(T), which lacks that Ti case, is off by 6%, 16%, elevenfold, eightfold and 21%. Four more cases have no calculated rate. Nearly all the rates are of silanes and germanes, and none is of Mo, W, Ru, Rh or Ir, nor of an exchange between centres, a silylation, an addition to an oxo or a transfer of O.", "In 47 random cases with a rate, most of them small, a separate search from other random starts gave one over ten times higher in 1 (2%), by 300,000 times, and over ten times lower in 2.", "DFT refines only the potential's lowest saddle for a stage, unless that fails. "], "molecules": {"TiI4": {"spin": "singlet", "reacting_bonds": ["Ti–I 2.49 Å, order 1.33"], "dipole_D": 0.0, "symmetry_number": 12}, "PH3": {"spin": "singlet", "reacting_bonds": ["H–P 1.42 Å, order 0.98"], "dipole_D": 0.72, "symmetry_number": 3}, "Ti(PH2)I3": {"spin": "singlet", "reacting_bonds": ["Ti–P 2.37 Å, order 1.17"], "dipole_D": 0.46, "symmetry_number": 1}, "HI": {"spin": "singlet", "reacting_bonds": ["H–I 1.61 Å, order 0.99"], "dipole_D": 0.51, "symmetry_number": 1}}, "reaction_enthalpy_at_298_K_kJ_mol": {"ωB97M-V": 103.5, "PBE0-D3(BJ)": 109.1, "r²SCAN-D4": 114.6, "CCSD(T)": 119.6, "range": "16.1 kJ/mol, 14% of their mean size", "signs": "agree"}, "of_which_zero_point_kJ_mol": -7.2, "reaction_entropy_at_298_K_J_mol_K": 25.7, "ωB97M-V_reaction_free_energy_at_1_bar_kJ_mol": {"100 °C": 93.7, "200 °C": 90.5, "300 °C": 87.0, "400 °C": 83.4}, "paths": [{"whole_spin": "singlet", "tries": 192, "path": "The lowest found. A lower one may exist.", "stages": [{"saddle_between": "the reactants' complex and the products' complex, by descents in DFT", "imaginary_mode_cm-1": "631i", "enthalpy_over_the_free_reactants_at_298_K_kJ_mol": {"ωB97M-V": 145.7, "PBE0-D3(BJ)": 122.8, "r²SCAN-D4": 137.0, "CCSD(T)": 147.1, "range": "24.3 kJ/mol, 18% of their mean size", "signs": "agree"}, "of_which_zero_point_kJ_mol": -3.4, "entropy_at_298_K_J_mol_K": -132.6, "parting": ["Ti–I 2.85 Å, order 0.58", "H–P 1.93 Å, order 0.25"], "forming": ["Ti–P 2.49 Å, order 0.93", "H–I 1.73 Å, order 0.70"], "other_bonds_between_the_two": ["I–P 3.13 Å, order 0.13"], "charge_on_the_first_reactants_atoms_e": -0.02, "structure_Å": "Ti 0.00 0.00 0.00; I 0.91 0.11 2.34; I -1.76 -0.79 -2.10; I 2.04 -0.51 -1.36; I -0.93 2.35 -0.29; P -1.14 -2.11 0.67; H -2.39 -1.54 0.98; H -0.79 -2.54 1.97; H -1.68 -2.25 -1.18"}], "lowest_complexes_found": [{"what": "the reactants' complex", "enthalpy_over_the_free_reactants_at_298_K_kJ_mol": {"ωB97M-V": -26.8, "PBE0-D3(BJ)": -41.5, "r²SCAN-D4": -23.5, "range": "18.0 kJ/mol, 59% of their mean size", "signs": "agree"}, "entropy_at_298_K_J_mol_K": -145.8, "parting": ["Ti–I 2.55 Å, order 1.19", "H–P 1.41 Å, order 0.94"], "forming": ["Ti–P 2.55 Å, order 0.61", "H–I 3.50 Å, order 0.00"], "charge_on_the_first_reactants_atoms_e": -0.19}]}], "rates": {"°C": [100, 200, 300, 400], "log10_rate_constant_cm3_per_molecule_and_s": {"ωB97M-V": [-33.6, -29.2, -26.2, -24.1], "PBE0-D3(BJ)": [-30.4, -26.7, -24.1, -22.3], "r²SCAN-D4": [-32.4, -28.2, -25.4, -23.4], "CCSD(T)": [-33.8, -29.3, -26.3, -24.2], "range": [3.4, 2.6, 2.2, 1.9]}, "ωB97M-V_log10_chance_per_collision": [-24.2, -19.8, -16.9, -14.8], "ωB97M-V_limited_at_300_°C_by": "a saddle", "ωB97M-V_tunnelling_factor_at_the_highest_saddle": [1.3, 1.2, 1.1, 1.1]}, "notes_on_the_results": {"doubts": ["TiI4 didn't converge in PW6B95-D3(BJ)."]}, "run_times": ["search over shapes, conformers and spins, with the learned potential OrbMol-v2, 4 runs (2 to 7 atoms): 7 to 19 s each on 4 vCPUs (AMD EPYC, Intel Xeon).", "ωB97X-D3(BJ) relaxations and vibrations, and single points in four functionals, in PySCF, 2 runs (5 to 7 atoms): 450 to 1,523 s each on 8 vCPUs (AMD EPYC, Intel Xeon).", "ωB97X-D3(BJ) relaxations and vibrations, and single points in four functionals, in PySCF, 2 runs (2 to 4 atoms): 11 to 21 s each on 4 vCPUs (AMD EPYC).", "search for a reaction's path, with the learned potential OrbMol-v2, 2 runs (9 atoms): 155 to 330 s each on 16 vCPUs (AMD EPYC).", "ωB97X-D3(BJ) saddle search and vibrations, and single points in four functionals, in PySCF (9 atoms): 3,834 s on 8 vCPUs (AMD EPYC).", "ωB97X-D3(BJ) relaxation of a complex, its vibrations, and single points in four functionals, in PySCF (9 atoms): 1,668 s on 8 vCPUs (AMD EPYC).", "CCSD(T) in a triple-zeta basis, and MP2 in that and a quadruple-zeta one, in PySCF (9 atoms): 7,312 s on 32 vCPUs (AMD EPYC).", "CCSD(T) in a triple-zeta basis, and MP2 in that and a quadruple-zeta one, in PySCF, 2 runs (5 to 7 atoms): 2,501 to 2,895 s each on 16 vCPUs (AMD EPYC).", "CCSD(T) in a triple-zeta basis, and MP2 in that and a quadruple-zeta one, in PySCF, 2 runs (2 to 4 atoms): 5 to 7 s each on 4 vCPUs (AMD EPYC)."]}